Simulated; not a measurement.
{"series": "added HCl, on a rearranged form of bare β-Ga₂O₃(010)", "what_changes": "the coverage", "about": "These values are gathered from the members' own records, and the series may have further members that aren't given here. A pair of members is compared in the methods that have both. The methods disagree on it if two put it in opposite orders, each by more than any stated margin, and it's otherwise too close to tell if one is within that margin. Signs are counted likewise. A percentage is null where the mean size is within the margin. Agreement between methods doesn't show that they're right.", "quantities": [{"quantity": "the mean energy of HCl(g) → HCl(surface, split or whole), in eV", "methods_and_checks": ["r²SCAN+rVV10, on the lowest structures that a search on learned potentials and DFT's relaxations found. A mean or a change counts from the starting surface. RPBE, rev-vdW-DF2 and HSE06 are single points on the r²SCAN+rVV10 structures and lattice, and of those only rev-vdW-DF2 has dispersion. The cell keeps the untreated lattice, so a modified layer can be strained. Energies have no zero-point, thermal or spin–orbit terms, and none is a barrier. These values haven't been checked against measurements. The starting surface is a rearranged form, which a search with nothing added found below the surface as it was first made."], "members": [{"member": "0.7 per nm², or 1/2 for each (1×1) cell of the unreconstructed face", "note": "Back bonds broken in the cell: 2. Added atoms that lie beneath a neighbour, other than H on N, O or a halogen: 0. Still whole: 0 of the 1 HCl. A structure with no broken back bond, and no added atom beneath a neighbour, is within 0.01 eV for each added atom, which is too near to rank.", "r²SCAN+rVV10": -2.42, "RPBE": -1.32, "rev-vdW-DF2": -2.06, "HSE06": -2.07}, {"member": "2.9 per nm², or 2 for each (1×1) cell of the unreconstructed face", "note": "The added atoms lie on the surface, and break none of its back bonds. Still whole: 0 of the 4 HCl.", "r²SCAN+rVV10": -2.45, "RPBE": -1.78, "rev-vdW-DF2": -2.14, "HSE06": -2.26}, {"member": "5.1 per nm², or 7/2 for each (1×1) cell of the unreconstructed face", "note": "Back bonds broken in the cell: 14. Added atoms that lie beneath a neighbour, other than H on N, O or a halogen: 0. Atoms other than H, N, O, S and halogens that lie over 1.2 Å from the starting places that they best match: 4 Ga (up to 5.0 Å). Still whole: 0 of the 7 HCl. New bonds among the surface's own atoms: 10 Ga–O. These changes count from the rearranged start. Of the back bonds of the surface as it was first made it breaks fewer (none), so some may only undo that rearrangement.", "r²SCAN+rVV10": -2.25, "RPBE": -1.26, "rev-vdW-DF2": -1.93, "HSE06": -1.87}, {"member": "7.3 per nm², or 5 for each (1×1) cell of the unreconstructed face", "note": "Back bonds broken in the cell: 15. Added atoms that lie beneath a neighbour, other than H on N, O or a halogen: 1. Atoms other than H, N, O, S and halogens that lie over 1.2 Å from the starting places that they best match: 5 Ga (up to 5.0 Å; 1 lifted by over 1.5 Å, and at most 2.0). Still whole: 0 of the 10 HCl. New bonds among the surface's own atoms: 8 Ga–O. These changes count from the rearranged start. Of the back bonds of the surface as it was first made it breaks fewer (5), so some may only undo that rearrangement.", "r²SCAN+rVV10": -1.96, "RPBE": -1.12, "rev-vdW-DF2": -1.7, "HSE06": -1.65}, {"member": "10.2 per nm², or 7 for each (1×1) cell of the unreconstructed face", "note": "Back bonds broken in the cell: 14. Added atoms that lie beneath a neighbour, other than H on N, O or a halogen: 2. Atoms other than H, N, O, S and halogens that lie over 1.2 Å from the starting places that they best match: 4 Ga (up to 4.3 Å; 3 lifted by over 1.5 Å, and at most 3.4). Still whole: 0 of the 14 HCl. New bonds among the surface's own atoms: 3 Ga–O. These changes count from the rearranged start. Of the back bonds of the surface as it was first made it breaks fewer (9), so some may only undo that rearrangement. Formed, and still on the surface: 1 H₂O (1 bonded to an atom of the surface).", "r²SCAN+rVV10": -1.61, "RPBE": -0.94, "rev-vdW-DF2": -1.42, "HSE06": -1.35}, {"member": "15.3 per nm², or 21/2 for each (1×1) cell of the unreconstructed face", "note": "Back bonds broken in the cell: 14. Added atoms that lie beneath a neighbour, other than H on N, O or a halogen: 2. Atoms other than H, N, O, S and halogens that lie over 1.2 Å from the starting places that they best match: 4 Ga (up to 4.3 Å; 3 lifted by over 1.5 Å, and at most 3.4). Still whole: 7 of the 21 HCl. New bonds among the surface's own atoms: 3 Ga–O. These changes count from the rearranged start. Of the back bonds of the surface as it was first made it breaks fewer (9), so some may only undo that rearrangement. Formed, and still on the surface: 1 H₂O (1 bonded to an atom of the surface).", "r²SCAN+rVV10": -1.16, "RPBE": -0.61, "rev-vdW-DF2": -1.02, "HSE06": -0.92}], "agreement": {"margin": 0.03, "all methods": {"on_each_member's_sign": {"agree": 6, "disagree": 0}, "on_each_pair's_order": {"agree": 14, "disagree": 0, "too_close_to_tell": 1}}, "RPBE against r²SCAN+rVV10": {"on_each_member's_sign": {"agree": 6, "disagree": 0}, "on_each_pair's_order": {"agree": 14, "disagree": 0, "too_close_to_tell": 1}, "mean_difference": 0.803, "mean_absolute_difference_as_percent_of_the_mean_size": 40.7, "mean_absolute_difference_in_changes_between_members_as_percent_of_their_mean_size": 42.3}, "rev-vdW-DF2 against r²SCAN+rVV10": {"on_each_member's_sign": {"agree": 6, "disagree": 0}, "on_each_pair's_order": {"agree": 14, "disagree": 0, "too_close_to_tell": 1}, "mean_difference": 0.263, "mean_absolute_difference_as_percent_of_the_mean_size": 13.3, "mean_absolute_difference_in_changes_between_members_as_percent_of_their_mean_size": 16.8}, "HSE06 against r²SCAN+rVV10": {"on_each_member's_sign": {"agree": 6, "disagree": 0}, "on_each_pair's_order": {"agree": 14, "disagree": 0, "too_close_to_tell": 1}, "mean_difference": 0.288, "mean_absolute_difference_as_percent_of_the_mean_size": 14.6, "mean_absolute_difference_in_changes_between_members_as_percent_of_their_mean_size": 14.5}}}, {"quantity": "the rise of the vacuum level over the slab's inside, in eV", "methods_and_checks": [{"for": ["0.7 per nm², or 1/2 for each (1×1) cell of the unreconstructed face", "5.1 per nm², or 7/2 for each (1×1) cell of the unreconstructed face", "7.3 per nm², or 5 for each (1×1) cell of the unreconstructed face", "10.2 per nm², or 7 for each (1×1) cell of the unreconstructed face", "15.3 per nm², or 21/2 for each (1×1) cell of the unreconstructed face"], "about": "r²SCAN+rVV10, on the lowest structures that a search on learned potentials and DFT's relaxations found. A mean or a change counts from the starting surface. RPBE, rev-vdW-DF2 and HSE06 are single points on the r²SCAN+rVV10 structures and lattice, and of those only rev-vdW-DF2 has dispersion. The cell keeps the untreated lattice, so a modified layer can be strained. Energies have no zero-point, thermal or spin–orbit terms, and none is a barrier. These values haven't been checked against measurements. The starting surface is a rearranged form, which a search with nothing added found below the surface as it was first made. A rebuilt layer's shift of levels depends on the structure that its search ended in, which all the methods share. In 76 such layers a second search moved it by a mean 22% (0.24 eV) in r²SCAN+rVV10, and by up to 2 eV, with a change of sign. It moved 78 plain overlayers' shifts by a mean 4%, and seven of those by 0.05 to 0.5 eV."}, {"for": ["2.9 per nm², or 2 for each (1×1) cell of the unreconstructed face"], "about": "r²SCAN+rVV10, on the lowest structures that a search on learned potentials and DFT's relaxations found. A mean or a change counts from the starting surface. RPBE, rev-vdW-DF2 and HSE06 are single points on the r²SCAN+rVV10 structures and lattice, and of those only rev-vdW-DF2 has dispersion. The cell keeps the untreated lattice, so a modified layer can be strained. Energies have no zero-point, thermal or spin–orbit terms, and none is a barrier. These values haven't been checked against measurements. The starting surface is a rearranged form, which a search with nothing added found below the surface as it was first made."}], "members": [{"member": "0.7 per nm², or 1/2 for each (1×1) cell of the unreconstructed face", "r²SCAN+rVV10": -0.21, "RPBE": -0.2, "rev-vdW-DF2": -0.2, "HSE06": -0.22}, {"member": "2.9 per nm², or 2 for each (1×1) cell of the unreconstructed face", "r²SCAN+rVV10": -0.02, "RPBE": 0.05, "rev-vdW-DF2": -0.05, "HSE06": 0.0}, {"member": "5.1 per nm², or 7/2 for each (1×1) cell of the unreconstructed face", "r²SCAN+rVV10": -0.31, "RPBE": -0.23, "rev-vdW-DF2": -0.33, "HSE06": -0.31}, {"member": "7.3 per nm², or 5 for each (1×1) cell of the unreconstructed face", "r²SCAN+rVV10": 0.15, "RPBE": 0.22, "rev-vdW-DF2": 0.1, "HSE06": 0.17}, {"member": "10.2 per nm², or 7 for each (1×1) cell of the unreconstructed face", "r²SCAN+rVV10": 0.28, "RPBE": 0.36, "rev-vdW-DF2": 0.22, "HSE06": 0.32}, {"member": "15.3 per nm², or 21/2 for each (1×1) cell of the unreconstructed face", "r²SCAN+rVV10": 0.41, "RPBE": 0.48, "rev-vdW-DF2": 0.34, "HSE06": 0.45}], "agreement": {"margin": 0.03, "all methods": {"on_each_member's_sign": {"agree": 5, "disagree": 1}, "on_each_pair's_order": {"agree": 14, "disagree": 0, "too_close_to_tell": 1}}, "RPBE against r²SCAN+rVV10": {"on_each_member's_sign": {"agree": 5, "disagree": 0, "too_close_to_tell": 1}, "on_each_pair's_order": {"agree": 14, "disagree": 0, "too_close_to_tell": 1}, "mean_difference": 0.0633, "mean_absolute_difference_as_percent_of_the_mean_size": 27.5, "mean_absolute_difference_in_changes_between_members_as_percent_of_their_mean_size": 7.3}, "rev-vdW-DF2 against r²SCAN+rVV10": {"on_each_member's_sign": {"agree": 5, "disagree": 0, "too_close_to_tell": 1}, "on_each_pair's_order": {"agree": 15, "disagree": 0}, "mean_difference": -0.0367, "mean_absolute_difference_as_percent_of_the_mean_size": 17.4, "mean_absolute_difference_in_changes_between_members_as_percent_of_their_mean_size": 10.3}, "HSE06 against r²SCAN+rVV10": {"on_each_member's_sign": {"agree": 5, "disagree": 0, "too_close_to_tell": 1}, "on_each_pair's_order": {"agree": 15, "disagree": 0}, "mean_difference": 0.0183, "mean_absolute_difference_as_percent_of_the_mean_size": 9.4, "mean_absolute_difference_in_changes_between_members_as_percent_of_their_mean_size": 7.1}}}, {"quantity": "the energy to take off H₂O(g), in eV", "methods_and_checks": ["r²SCAN+rVV10. Each value is one local removal from the lowest structure that a search found, with ligands from within 5 Å. What stays behind was only relaxed, so a value is an upper bound, and can jump by several eV between members with the atom that was within reach and how well its hole heals. All the methods share those structures, so their agreement doesn't make such a jump a trend in etching. None has been checked against a measurement. RPBE, rev-vdW-DF2 and HSE06 are single points on the r²SCAN+rVV10 structures and lattice, and of those only rev-vdW-DF2 has dispersion. The cell keeps the untreated lattice, so a modified layer can be strained. Energies have no zero-point, thermal or spin–orbit terms, and none is a barrier."], "members": [{"member": "2.9 per nm², or 2 for each (1×1) cell of the unreconstructed face", "note": "Bonds cut: 2 Ga–O and 1 O–H. It had 1 of its 2 ligands, and took 1 from other atoms.", "r²SCAN+rVV10": 2.16, "RPBE": 1.53, "rev-vdW-DF2": 1.86, "HSE06": 1.99}, {"member": "5.1 per nm², or 7/2 for each (1×1) cell of the unreconstructed face", "note": "Bonds cut: 2 Ga–O and 1 O–H. It had 1 of its 2 ligands, and took 1 from other atoms.", "r²SCAN+rVV10": 2.51, "RPBE": 1.23, "rev-vdW-DF2": 2.08, "HSE06": 2.06}, {"member": "7.3 per nm², or 5 for each (1×1) cell of the unreconstructed face", "note": "Bonds cut: 2 Ga–O and 1 O–H. It had 1 of its 2 ligands, and took 1 from other atoms.", "r²SCAN+rVV10": 1.1, "RPBE": 0.95, "rev-vdW-DF2": 1.01, "HSE06": 1.07}, {"member": "10.2 per nm², or 7 for each (1×1) cell of the unreconstructed face", "note": "Bonds cut: 1 O–H and 2 Ga–O. It had 1 of its 2 ligands, and took 1 from other atoms. With the rest in its lowest known form it would be 1.17 eV in r²SCAN+rVV10.", "r²SCAN+rVV10": 1.62, "RPBE": 0.66, "rev-vdW-DF2": 1.34, "HSE06": 1.22}, {"member": "15.3 per nm², or 21/2 for each (1×1) cell of the unreconstructed face", "note": "Bonds cut: 1 Ga–O. It had 2 of its 2 ligands already.", "r²SCAN+rVV10": 1.69, "RPBE": 0.7, "rev-vdW-DF2": 1.45, "HSE06": 1.25}], "agreement": {"margin": 0.03, "all methods": {"on_each_member's_sign": {"agree": 5, "disagree": 0}, "on_each_pair's_order": {"agree": 6, "disagree": 3, "too_close_to_tell": 1}}, "RPBE against r²SCAN+rVV10": {"on_each_member's_sign": {"agree": 5, "disagree": 0}, "on_each_pair's_order": {"agree": 7, "disagree": 3}, "mean_difference": -0.802, "mean_absolute_difference_as_percent_of_the_mean_size": 44.2, "mean_absolute_difference_in_changes_between_members_as_percent_of_their_mean_size": 78.0}, "rev-vdW-DF2 against r²SCAN+rVV10": {"on_each_member's_sign": {"agree": 5, "disagree": 0}, "on_each_pair's_order": {"agree": 10, "disagree": 0}, "mean_difference": -0.268, "mean_absolute_difference_as_percent_of_the_mean_size": 14.8, "mean_absolute_difference_in_changes_between_members_as_percent_of_their_mean_size": 22.0}, "HSE06 against r²SCAN+rVV10": {"on_each_member's_sign": {"agree": 5, "disagree": 0}, "on_each_pair's_order": {"agree": 9, "disagree": 0, "too_close_to_tell": 1}, "mean_difference": -0.298, "mean_absolute_difference_as_percent_of_the_mean_size": 16.4, "mean_absolute_difference_in_changes_between_members_as_percent_of_their_mean_size": 33.0}}}, {"quantity": "the energy to take off GaCl₃(g), in eV", "methods_and_checks": ["r²SCAN+rVV10. Each value is one local removal from the lowest structure that a search found, with ligands from within 5 Å. What stays behind was only relaxed, so a value is an upper bound, and can jump by several eV between members with the atom that was within reach and how well its hole heals. All the methods share those structures, so their agreement doesn't make such a jump a trend in etching. None has been checked against a measurement. RPBE, rev-vdW-DF2 and HSE06 are single points on the r²SCAN+rVV10 structures and lattice, and of those only rev-vdW-DF2 has dispersion. The cell keeps the untreated lattice, so a modified layer can be strained. Energies have no zero-point, thermal or spin–orbit terms, and none is a barrier."], "members": [{"member": "5.1 per nm², or 7/2 for each (1×1) cell of the unreconstructed face", "note": "Bonds cut: 3 Ga–O and 2 Ga–Cl. It had 1 of its 3 ligands, and took 2 from other atoms.", "r²SCAN+rVV10": 4.31, "RPBE": 1.51, "rev-vdW-DF2": 3.57, "HSE06": 2.98}, {"member": "7.3 per nm², or 5 for each (1×1) cell of the unreconstructed face", "note": "Bonds cut: 1 Ga–O. It had 3 of its 3 ligands already.", "r²SCAN+rVV10": 1.67, "RPBE": 0.22, "rev-vdW-DF2": 1.37, "HSE06": 0.9}, {"member": "10.2 per nm², or 7 for each (1×1) cell of the unreconstructed face", "note": "Bonds cut: 1 Ga–Cl. It had 3 of its 3 ligands already.", "r²SCAN+rVV10": 1.28, "RPBE": -0.04, "rev-vdW-DF2": 1.12, "HSE06": 0.48}, {"member": "15.3 per nm², or 21/2 for each (1×1) cell of the unreconstructed face", "note": "Bonds cut: 1 Ga–Cl. It had 3 of its 3 ligands already.", "r²SCAN+rVV10": 1.51, "RPBE": -0.16, "rev-vdW-DF2": 1.34, "HSE06": 0.48}], "agreement": {"margin": 0.03, "all methods": {"on_each_member's_sign": {"agree": 2, "disagree": 2}, "on_each_pair's_order": {"agree": 4, "disagree": 1, "too_close_to_tell": 1}}, "RPBE against r²SCAN+rVV10": {"on_each_member's_sign": {"agree": 2, "disagree": 2}, "on_each_pair's_order": {"agree": 5, "disagree": 1}, "mean_difference": -1.81, "mean_absolute_difference_as_percent_of_the_mean_size": 82.6, "mean_absolute_difference_in_changes_between_members_as_percent_of_their_mean_size": 50.4}, "rev-vdW-DF2 against r²SCAN+rVV10": {"on_each_member's_sign": {"agree": 4, "disagree": 0}, "on_each_pair's_order": {"agree": 5, "disagree": 0, "too_close_to_tell": 1}, "mean_difference": -0.342, "mean_absolute_difference_as_percent_of_the_mean_size": 15.6, "mean_absolute_difference_in_changes_between_members_as_percent_of_their_mean_size": 20.2}, "HSE06 against r²SCAN+rVV10": {"on_each_member's_sign": {"agree": 4, "disagree": 0}, "on_each_pair's_order": {"agree": 5, "disagree": 0, "too_close_to_tell": 1}, "mean_difference": -0.982, "mean_absolute_difference_as_percent_of_the_mean_size": 44.8, "mean_absolute_difference_in_changes_between_members_as_percent_of_their_mean_size": 20.6}}}]}